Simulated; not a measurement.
{"series": "Adsorption of fluorinating gases on a free monolayer of h-BN", "what_changes": "the gas", "about": "These values are gathered from the members' own records, and the series may have further members that aren't given here. A pair of members is compared in the methods that have both. The methods disagree on it if two put it in opposite orders, each by more than any stated margin, and it's otherwise too close to tell if one is within that margin. Signs are counted likewise. A percentage is null where the mean size is within the margin. Agreement between methods doesn't show that they're right.", "quantities": [{"quantity": "adsorption energy, in eV", "methods_and_checks": ["Plane-wave PAW DFT, with one adsorbate in a periodic slab's cell. A learned potential proposed the poses, r²SCAN+rVV10 relaxed the best, and the other functionals took its lowest structure, which they relaxed again on metals and left as it was elsewhere, so another form may be lower in them. Each value is for the lowest structure found in which the adsorbate stays whole, counted from the clean slab and the free adsorbate, and is negative for binding. A member that reacted in every start, or in effect in its lowest structure, is missing. Reactions weren't searched for and no barrier was calculated, so a member with no remark on a lower product may be only metastable too. Members can also differ in their cell, as each one's coverage shows, and unlike surfaces in their slab's thickness and in how fully they're ended."], "members": [{"member": "HF", "note": "0.7 per nm²; hydrogen-bonded; its class is unchecked against measurements", "r²SCAN+rVV10": -0.22, "rev-vdW-DF2": -0.2, "RPBE-D3": -0.21, "HSE06-D3": -0.19, "ωB97M-V": -0.19}, {"member": "F2", "note": "0.7 per nm²; no bond to the surface; the search also met a lower product of a reaction, at -1.73 eV in r²SCAN+rVV10; its class is unchecked against measurements", "r²SCAN+rVV10": -0.27, "rev-vdW-DF2": -0.36, "RPBE-D3": -0.26, "HSE06-D3": 0.09, "ωB97M-V": 0.17}, {"member": "NF3", "note": "0.7 per nm²; no bond to the surface; its class is unchecked against measurements", "r²SCAN+rVV10": -0.2, "rev-vdW-DF2": -0.15, "RPBE-D3": -0.09, "HSE06-D3": -0.11, "ωB97M-V": -0.19}, {"member": "SF6", "note": "0.7 per nm²; no bond to the surface; its class is unchecked against measurements", "r²SCAN+rVV10": -0.24, "rev-vdW-DF2": -0.19, "RPBE-D3": -0.17, "HSE06-D3": -0.2, "ωB97M-V": -0.25}, {"member": "ClF3", "note": "0.7 per nm²; no bond to the surface; its class is unchecked against measurements", "r²SCAN+rVV10": -0.41, "rev-vdW-DF2": -0.41, "RPBE-D3": -0.34, "HSE06-D3": -0.23, "ωB97M-V": -0.24}, {"member": "XeF2", "note": "0.7 per nm²; no bond to the surface; the search also met a lower product of a reaction, at -0.52 eV in r²SCAN+rVV10; its class is unchecked against measurements", "r²SCAN+rVV10": -0.27, "rev-vdW-DF2": -0.23, "RPBE-D3": -0.22, "HSE06-D3": -0.27, "ωB97M-V": -0.29}], "agreement": {"margin": 0.05, "all methods": {"on_each_member's_sign": {"agree": 5, "disagree": 1}, "on_each_pair's_order": {"agree": 1, "disagree": 4, "too_close_to_tell": 10}}, "rev-vdW-DF2 against r²SCAN+rVV10": {"on_each_member's_sign": {"agree": 6, "disagree": 0}, "on_each_pair's_order": {"agree": 6, "disagree": 0, "too_close_to_tell": 9}, "mean_difference": 0.0117, "mean_absolute_difference_as_percent_of_the_mean_size": 15.5, "mean_absolute_difference_in_changes_between_members_as_percent_of_their_mean_size": 70.7}, "RPBE-D3 against r²SCAN+rVV10": {"on_each_member's_sign": {"agree": 6, "disagree": 0}, "on_each_pair's_order": {"agree": 7, "disagree": 0, "too_close_to_tell": 8}, "mean_difference": 0.0533, "mean_absolute_difference_as_percent_of_the_mean_size": 19.9, "mean_absolute_difference_in_changes_between_members_as_percent_of_their_mean_size": 56.9}, "HSE06-D3 against r²SCAN+rVV10": {"on_each_member's_sign": {"agree": 5, "disagree": 1}, "on_each_pair's_order": {"agree": 3, "disagree": 1, "too_close_to_tell": 11}, "mean_difference": 0.117, "mean_absolute_difference_as_percent_of_the_mean_size": 43.5, "mean_absolute_difference_in_changes_between_members_as_percent_of_their_mean_size": 187.0}, "ωB97M-V against r²SCAN+rVV10": {"on_each_member's_sign": {"agree": 5, "disagree": 1}, "on_each_pair's_order": {"agree": 2, "disagree": 1, "too_close_to_tell": 12}, "mean_difference": 0.103, "mean_absolute_difference_as_percent_of_the_mean_size": 42.2, "mean_absolute_difference_in_changes_between_members_as_percent_of_their_mean_size": 232.5}}}]}